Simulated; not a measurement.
{"material": "C2/m NbSb₂(001) on Fm-3m ThO₂(111)", "family": "metals on semiconductors and insulators", "design": {"substrate": "ThO2", "film": "NbSb2", "fit": 1}, "method": "One abrupt interface between two stoichiometric slabs in vacuum, at 0 K, with the film strained to the substrate. Indices are on the axes of each space group's standard setting. Each crystal was relaxed beforehand in r²SCAN+rVV10 in VASP. The learned potential PET-MAD ranked its faces and endings, and with D3 chose the arrangement, and but for magnetic metals and some other magnets set the film's thinning and inner displacements and each slab's far face, which DFT holds as they are. r²SCAN+rVV10 in our DFT code (PAW, 480 eV, dipole correction) relaxed up to 6 Å on each side of the interface, and the same atoms of each slab alone, for up to three pairs of endings. The values are those of the pair with the highest work of separation less the cost of its two cuts, which is the potential's less what the bare slabs gain in DFT. Band edges are those of the unstrained bulk crystals in HSE06, plus any spin–orbit shift from r²SCAN in VASP, lined up by the atoms' potentials in each slab's middle, and followed to the interface along any field there.", "check_against_measurements": {"summary": "The barriers were compared with published measurements on 249 pairs, whatever face was measured and with a pair's two barriers related by its measured gap, and were 0.45 eV off for electrons and 0.53 for holes (root mean square), with the largest misses on wide gaps. Their differences between two substrates under one metal beat predicting none, though for electrons only narrowly without the gaps of over 5 eV, but those between two metals on one substrate didn't: they were 0.44 eV off against 0.38, though 70% of those measured at 0.2 eV or more had the right sign. The works were compared with those of 62 pairs, mostly from liquid drops on ceramics or glass and then raised by 28% (the median by which the solid metals' calculated surface energies exceed their liquids' measured surface tensions), and were 0.76 J/m² too high on average, most of all on nitrides, SiC and diamond, and their differences were worse than predicting none (1.04 against 0.54 J/m²). The dipole is unchecked. Where two metals' barriers were calculated to differ by 0.65 eV or more, the measured difference was typically a third of that, so a ranking of metals is the calculation's, and may not hold in real contacts. The 25 electron barriers that were calculated at 0.6 eV or less, with 1.5 eV or more for holes, were 0.5 eV too low on average. About a fifth of the library was added after this comparison: most of its magnets, ordered alloys and semimetals, every crystal of over 24 atoms, and those with Pr, Nd or a noble gas. Eleven electron barriers with those metals, seven of them Cr's, were then 0.77 eV off, or 0.43 without Cr on BN, which was 2.2 eV too low. Three more were stopped unfinished.", "properties": {"electron barrier": {"bar": "missed, with an error in a change of substrate of 0.63 eV, against a bar of 0.40 and 1.31 for predicting no change", "least_change_taken_as_resolved": "0.65 eV"}, "hole barrier": {"bar": "missed, with an error in a change of substrate of 0.80 eV, against a bar of 0.40 and 1.71 for predicting no change", "least_change_taken_as_resolved": "0.8 eV"}}, "failed": {"a barrier's change between two metals on one substrate": "an error of 0.44 eV, against a bar of 0.40 and 0.38 for predicting no change", "work of separation": "an error in a change of 1.04 J/m², against a bar of 0.45 and 0.54 for predicting no change"}}, "known_limit": "Against measurements of liquid metals on crystals with a gap, this method's works of separation did worse than predicting no change. They are those of ideal, clean faces, and can be many times the measured ones, above all on diamond, SiC and nitrides. Our DFT code often warns that a k-mesh, which is shifted off Γ, lacks the crystal's symmetry. For 107 bulk crystals with that warning, the HSE06 gaps were within 0.1 eV of VASP's. Its effect on the slabs is untested.", "warnings": ["Nothing tests how far the two crystals would react in time, or whether this interface could be grown. Other faces, endings or oxygen contents can give very different values."], "caution": "Some of these results are doubtful; see the notes after them.", "substrate": {"formula": "ThO2", "space_group": "Fm-3m", "lattice_lengths_A": [5.59, 5.59, 5.59], "face": "(111)", "cells_in_the_ending": 1, "outer_planes_before_relaxing": "O, Th at 0.8 Å, O at 1.6 Å", "on_the_relaxed_bare_face": "each element's outermost atom lies at a depth of 0.0 Å for O and 0.8 Å for Th", "hse06_gap_eV": 6.03, "r2scan_rvv10_gap_without_spin_orbit_coupling_eV": 4.88, "spin_orbit_coupling_included": true, "bare_ionisation_energy_eV": 6.94, "bare_electron_affinity_eV": 0.91}, "film": {"formula": "NbSb2", "space_group": "C2/m", "lattice_lengths_A": [10.262, 3.658, 8.371], "face": "(001)", "cells_in_the_ending": 1, "outer_planes_before_relaxing": "Nb, Sb at 0.6 Å, Sb at 2.2 Å, Nb at 2.8 Å", "on_the_relaxed_bare_face": "each element's outermost atom lies at a depth of 0.0 Å for Sb and 0.1 Å for Nb", "note": "The lattice lengths are the unstrained crystal's, and the bare levels the strained film's.", "bare_work_function_eV": 3.78}, "fit": "5 cells of NbSb₂(001) on 7 of ThO₂(111), with [1-50] along [2-31], in 94.7 Å² and 186 atoms; the film is strained by +1.9% and −1.0% in the plane and −0.3% along its normal", "values": {"electron_barrier_eV": 1.85, "hole_barrier_eV": 4.18, "work_of_separation_J_per_m2": 1.32, "shortest_distance_across_A": 1.96, "interface_dipole_eV": 1.03}, "standard_errors": {}, "definitions": {"electron_barrier_eV": "The substrate's conduction edge less the Fermi level.", "hole_barrier_eV": "The Fermi level less the substrate's valence edge.", "work_of_separation_J_per_m2": "The energy to part the interface into two relaxed slabs, with the film still strained.", "shortest_distance_across_A": "The shortest distance between an atom of the substrate and one of the film.", "interface_dipole_eV": "How far joining raises the film's levels against the substrate's, from where a common vacuum level puts them."}, "search": ["the learned potential PET-MAD, with D3's dispersion, relaxed 96 placings of 3 pairs of endings, and has a work of separation of 1.58 J/m² for this one", "ThO₂ ends, before relaxing and in one cell of its face, in O, Th at 0.8 Å, O at 1.6 Å", "NbSb₂ ends, before relaxing and in one cell of its face, in Nb, Sb at 0.6 Å, Sb at 2.2 Å, Nb at 2.8 Å"], "other_endings": ["in the same DFT with NbSb₂ ending in Sb, Nb at 2.0 Å, Sb at 2.6 Å, which ranks 0.77 J/m² behind: electron barrier 2.77 eV, hole barrier 3.26 eV, dipole +0.98 eV and work of separation 0.50 J/m², with a bare work function of 4.65 eV for NbSb₂ and Sb–O nearest across (its joined cell's furthest atom, of Sb, moved 1.36 Å; less sure, for a rearranged joined cell and a rearranged bare slab)", "in the same DFT with NbSb₂ ending in Sb, Sb at 0.5 Å, Nb at 2.5 Å, which ranks 0.92 J/m² behind: electron barrier 3.84 eV, hole barrier 2.20 eV, dipole −0.04 eV and work of separation 0.43 J/m², with a bare work function of 4.71 eV for NbSb₂ and Sb–O nearest across (its joined cell's furthest atom, of Sb, moved 0.56 Å)"], "bonding": "shortest distance across 1.96 Å (Nb–O, the film's atom first); contacts within 1.17 times their covalent radii and 0.7 Å of both atoms' shortest: Nb–O 5.3 per nm² at 1.96–2.57 Å, Sb–Th 5.3 per nm² at 3.36–3.69 Å", "structure": {"cell_A": [[-1.976, 10.269, 0.0], [-7.905, -6.846, 0.0], [0.0, 0.0, 46.08]], "symbols": "O Th O O Th O O Th O O Th O O Th O O Th O O Th O O Th O O Th O O Th O O Th O O Th O O Th O O Th O O Th O O Th O O Th O O Th O O Th O O Th O O Th O O Th O O Th O O Th O O Th O O Th O O Th O O Th O O Th O O Th O O Th O O Th O O Th O O Th O O Th O O Th O O Th O O Th O O Th O O Th O O Th O O Th O Sb Sb Nb Sb Sb Nb Sb Sb Nb Sb Sb Nb Sb Sb Nb Sb Sb Nb Sb Sb Nb Sb Sb Nb Sb Sb Nb Sb Sb Nb Sb Sb Nb Sb Sb Nb Sb Sb Nb Sb Sb Nb Sb Sb Nb Sb Sb Nb Sb Sb Nb Sb Sb Nb Sb Sb Nb Sb Sb Nb", "substrate_atoms": 126, "positions_from_the_learned_potential_A": [[-5.93, -3.42, 6.91], [-3.96, -2.28, 7.64], [-5.93, -1.14, 8.48], [-3.95, -2.28, 9.99], [-5.93, -1.14, 10.81], [-5.93, -3.42, 11.63], [-5.93, -1.14, 13.24], [-5.93, -3.42, 14.05], [-3.95, -2.28, 14.85], [-5.93, -3.42, 16.47], [-3.95, -2.28, 17.27], [-5.93, -1.14, 18.08], [-3.95, -2.27, 19.7], [-5.91, -1.15, 20.49], [-5.89, -3.42, 21.34], [-5.8, -1.16, 22.89], [-5.97, -3.44, 23.7], [-4.0, -2.29, 24.6], [-7.91, 0.0, 6.91], [-5.93, 1.14, 7.64], [-7.91, 2.28, 8.48], [-5.93, 1.14, 9.99], [-7.91, 2.28, 10.81], [-7.9, -0.0, 11.63], [-7.9, 2.28, 13.24], [-7.9, -0.0, 14.05], [-5.93, 1.14, 14.85], [-7.9, -0.0, 16.47], [-5.93, 1.14, 17.27], [-7.9, 2.28, 18.08], [-5.93, 1.15, 19.7], [-7.88, 2.28, 20.51], [-7.89, -0.02, 21.33], [-7.78, 2.28, 22.86], [-7.97, -0.01, 23.65], [-6.03, 1.0, 24.61], [-3.96, 0.0, 6.91], [-1.98, 1.14, 7.64], [-3.95, 2.28, 8.48], [-1.98, 1.14, 9.99], [-3.95, 2.28, 10.81], [-3.95, -0.0, 11.63], [-3.95, 2.28, 13.24], [-3.95, -0.0, 14.05], [-1.98, 1.14, 14.85], [-3.95, -0.0, 16.47], [-1.98, 1.14, 17.27], [-3.95, 2.28, 18.08], [-1.97, 1.14, 19.71], [-3.96, 2.28, 20.51], [-3.98, 0.05, 21.32], [-3.95, 2.26, 23.06], [-4.05, 0.0, 23.75], [-1.52, 1.54, 24.8], [-5.93, 3.42, 6.91], [-3.96, 4.56, 7.64], [-5.93, 5.71, 8.48], [-3.95, 4.56, 9.99], [-5.93, 5.7, 10.81], [-5.93, 3.42, 11.63], [-5.93, 5.7, 13.24], [-5.93, 3.42, 14.05], [-3.95, 4.56, 14.85], [-5.93, 3.42, 16.47], [-3.95, 4.56, 17.27], [-5.93, 5.7, 18.08], [-3.95, 4.58, 19.72], [-5.93, 5.69, 20.52], [-5.87, 3.43, 21.37], [-5.99, 5.63, 23.01], [-5.96, 3.4, 23.83], [-3.83, 4.72, 24.63], [-0.0, 0.0, 6.91], [-7.91, 4.56, 7.64], [-7.91, -4.56, 8.48], [-7.9, 4.56, 9.99], [-7.91, -4.56, 10.81], [-1.98, 10.27, 11.63], [-7.9, -4.56, 13.24], [-1.98, 10.27, 14.05], [-7.9, 4.56, 14.85], [-1.98, 10.27, 16.47], [-7.9, 4.56, 17.27], [-7.9, -4.56, 18.08], [-7.89, 4.55, 19.73], [-7.89, -4.58, 20.49], [-1.98, 10.2, 21.33], [-7.77, -4.67, 22.82], [-9.87, 3.4, 23.7], [-7.95, 4.22, 24.72], [-1.98, 3.42, 6.91], [-7.91, -2.28, 7.64], [-1.98, 5.71, 8.48], [-7.9, -2.28, 9.99], [-1.98, 5.7, 10.81], [-1.98, 3.42, 11.63], [-1.98, 5.7, 13.24], [-1.98, 3.42, 14.05], [-7.9, -2.28, 14.85], [-1.98, 3.42, 16.47], [-7.9, -2.28, 17.27], [-1.98, 5.7, 18.08], [-7.91, -2.3, 19.72], [-1.98, 5.72, 20.47], [-1.98, 3.39, 21.33], [-2.07, 5.7, 22.8], [-1.95, 3.54, 23.64], [-7.89, -2.29, 24.02], [-3.96, 6.85, 6.91], [-1.98, 7.99, 7.64], [-1.98, -1.14, 8.48], [-1.98, 7.99, 9.99], [-1.98, -1.14, 10.81], [-3.95, 6.85, 11.63], [-1.98, -1.14, 13.24], [-3.95, 6.85, 14.05], [-1.98, 7.99, 14.85], [-3.95, 6.85, 16.47], [-1.98, 7.99, 17.27], [-1.98, -1.14, 18.08], [-1.98, 7.97, 19.71], [-1.99, -1.12, 20.5], [-4.02, 6.91, 21.36], [-2.1, -0.98, 22.99], [-3.96, 6.94, 23.71], [-1.98, 7.98, 24.05], [-1.32, 4.78, 39.17], [-8.73, 0.75, 38.5], [-8.31, -1.28, 36.51], [-6.06, 0.67, 35.96], [-9.01, 0.52, 34.33], [-1.6, 4.52, 33.75], [-6.25, 0.49, 31.76], [-8.38, -1.31, 31.28], [-2.35, 6.29, 29.24], [-8.03, 1.37, 28.71], [-8.62, -1.56, 26.94], [-6.28, 0.58, 26.66], [-6.45, 2.73, 39.17], [-5.96, 5.54, 38.5], [-5.54, 3.51, 36.51], [-3.29, 5.46, 35.96], [-6.24, 5.31, 34.33], [-6.74, 2.47, 33.75], [-3.48, 5.28, 31.76], [-5.61, 3.49, 31.28], [-7.5, 4.23, 29.26], [-5.24, 6.19, 28.75], [-5.72, 3.36, 27.17], [-3.57, 5.22, 26.61], [-3.69, 7.52, 39.17], [-1.22, 0.07, 38.5], [-2.78, 8.31, 36.51], [-8.43, 3.41, 35.96], [-1.5, -0.17, 34.33], [-3.98, 7.26, 33.75], [-8.62, 3.23, 31.76], [-2.85, 8.28, 31.28], [-2.75, -1.24, 29.28], [-0.5, 0.69, 28.81], [-3.02, 8.14, 27.0], [-8.56, 3.38, 26.69], [-6.85, -4.8, 39.17], [-6.36, -1.99, 38.5], [-5.94, -4.02, 36.51], [-3.69, -2.07, 35.96], [-6.64, -2.22, 34.33], [-7.14, -5.06, 33.75], [-3.88, -2.25, 31.76], [-6.01, -4.05, 31.28], [-7.89, -3.27, 29.28], [-5.66, -1.33, 28.74], [-6.19, -4.1, 27.13], [-3.91, -2.26, 26.64], [-4.08, -0.01, 39.17], [-3.59, 2.8, 38.5], [-3.17, 0.78, 36.51], [-0.92, 2.72, 35.96], [-3.87, 2.57, 34.33], [-4.37, -0.27, 33.75], [-1.11, 2.54, 31.76], [-3.24, 0.75, 31.28], [-5.13, 1.51, 29.29], [-2.85, 3.41, 28.72], [-3.45, 0.55, 27.11], [-1.14, 2.26, 26.62]], "relaxed_positions_A": [[-5.93, -3.42, 6.91], [-3.96, -2.28, 7.64], [-5.93, -1.14, 8.48], [-3.95, -2.28, 9.99], [-5.93, -1.14, 10.81], [-5.93, -3.42, 11.63], [-5.93, -1.14, 13.24], [-5.93, -3.42, 14.05], [-3.95, -2.28, 14.85], [-5.93, -3.42, 16.47], [-3.95, -2.28, 17.27], [-5.93, -1.14, 18.08], [-3.96, -2.27, 19.7], [-5.92, -1.15, 20.51], [-5.92, -3.44, 21.33], [-5.81, -1.14, 22.87], [-5.97, -3.48, 23.7], [-4.08, -2.27, 24.64], [-7.91, 0.0, 6.91], [-5.93, 1.14, 7.64], [-7.91, 2.28, 8.48], [-5.93, 1.14, 9.99], [-7.91, 2.28, 10.81], [-7.9, 0.0, 11.63], [-7.9, 2.28, 13.24], [-7.9, 0.0, 14.05], [-5.93, 1.14, 14.85], [-7.9, 0.0, 16.47], [-5.93, 1.14, 17.27], [-7.9, 2.28, 18.08], [-5.93, 1.15, 19.69], [-7.89, 2.27, 20.51], [-7.91, -0.02, 21.32], [-7.78, 2.29, 22.87], [-7.95, -0.02, 23.7], [-5.98, 0.99, 24.57], [-3.96, 0.0, 6.91], [-1.98, 1.14, 7.64], [-3.95, 2.28, 8.48], [-1.98, 1.14, 9.99], [-3.95, 2.28, 10.81], [-3.95, 0.0, 11.63], [-3.95, 2.28, 13.24], [-3.95, 0.0, 14.05], [-1.98, 1.14, 14.85], [-3.95, 0.0, 16.47], [-1.98, 1.14, 17.27], [-3.95, 2.28, 18.08], [-1.98, 1.14, 19.69], [-3.97, 2.29, 20.51], [-3.96, 0.05, 21.31], [-3.95, 2.27, 23.02], [-4.02, 0.0, 23.75], [-1.67, 1.48, 24.81], [-5.93, 3.42, 6.91], [-3.96, 4.56, 7.64], [-5.93, 5.71, 8.48], [-3.95, 4.56, 9.99], [-5.93, 5.7, 10.81], [-5.93, 3.42, 11.63], [-5.93, 5.7, 13.24], [-5.93, 3.42, 14.05], [-3.95, 4.56, 14.85], [-5.93, 3.42, 16.47], [-3.95, 4.56, 17.27], [-5.93, 5.7, 18.08], [-3.96, 4.58, 19.7], [-5.93, 5.7, 20.52], [-5.89, 3.43, 21.35], [-5.94, 5.67, 22.97], [-5.97, 3.4, 23.82], [-3.88, 4.66, 24.66], [-0.0, 0.0, 6.91], [-7.91, 4.56, 7.64], [-7.91, -4.56, 8.48], [-7.9, 4.56, 9.99], [-7.91, -4.56, 10.81], [-1.98, 10.27, 11.63], [-7.9, -4.56, 13.24], [-1.98, 10.27, 14.05], [-7.9, 4.56, 14.85], [-1.98, 10.27, 16.47], [-7.9, 4.56, 17.27], [-7.9, -4.56, 18.08], [-7.89, 4.55, 19.7], [-7.9, -4.58, 20.49], [-1.98, 10.21, 21.3], [-7.88, -4.65, 22.83], [-9.84, 3.38, 23.71], [-7.94, 4.4, 24.53], [-1.98, 3.42, 6.91], [-7.91, -2.28, 7.64], [-1.98, 5.71, 8.48], [-7.9, -2.28, 9.99], [-1.98, 5.7, 10.81], [-1.98, 3.42, 11.63], [-1.98, 5.7, 13.24], [-1.98, 3.42, 14.05], [-7.9, -2.28, 14.85], [-1.98, 3.42, 16.47], [-7.9, -2.28, 17.27], [-1.98, 5.7, 18.08], [-7.9, -2.29, 19.7], [-1.98, 5.72, 20.48], [-1.99, 3.4, 21.29], [-2.08, 5.67, 22.81], [-1.94, 3.52, 23.63], [-7.86, -2.31, 24.09], [-3.96, 6.85, 6.91], [-1.98, 7.99, 7.64], [-1.98, -1.14, 8.48], [-1.98, 7.99, 9.99], [-1.98, -1.14, 10.81], [-3.95, 6.85, 11.63], [-1.98, -1.14, 13.24], [-3.95, 6.85, 14.05], [-1.98, 7.99, 14.85], [-3.95, 6.85, 16.47], [-1.98, 7.99, 17.27], [-1.98, -1.14, 18.08], [-1.98, 7.98, 19.69], [-1.99, -1.12, 20.5], [-4.0, 6.9, 21.33], [-2.1, -1.01, 22.96], [-3.95, 6.91, 23.7], [-1.99, 7.97, 24.01], [-1.38, 4.71, 39.21], [-8.8, 0.68, 38.54], [-8.38, -1.35, 36.55], [-6.12, 0.6, 36.0], [-9.08, 0.45, 34.37], [-1.67, 4.45, 33.79], [-6.32, 0.42, 31.8], [-8.45, -1.38, 31.31], [-2.42, 6.2, 29.27], [-8.1, 1.32, 28.79], [-8.72, -1.59, 26.94], [-6.36, 0.63, 26.68], [-6.52, 2.66, 39.21], [-6.03, 5.47, 38.54], [-5.61, 3.45, 36.55], [-3.36, 5.39, 36.0], [-6.31, 5.24, 34.37], [-6.81, 2.4, 33.79], [-3.55, 5.21, 31.8], [-5.68, 3.42, 31.31], [-7.57, 4.16, 29.28], [-5.27, 6.13, 28.84], [-5.79, 3.34, 27.17], [-3.67, 5.25, 26.63], [-3.75, 7.45, 39.21], [-1.29, -0.0, 38.54], [-2.84, 8.24, 36.55], [-8.49, 3.34, 36.0], [-1.57, -0.23, 34.37], [-4.04, 7.19, 33.79], [-8.69, 3.16, 31.8], [-2.91, 8.21, 31.31], [-2.83, -1.33, 29.29], [-0.55, 0.6, 28.9], [-3.02, 8.1, 26.95], [-8.6, 3.36, 26.79], [-6.92, -4.87, 39.21], [-6.43, -2.06, 38.54], [-6.01, -4.08, 36.55], [-3.75, -2.14, 36.0], [-6.71, -2.29, 34.37], [-7.2, -5.13, 33.79], [-3.95, -2.32, 31.8], [-6.08, -4.11, 31.31], [-7.96, -3.36, 29.28], [-5.73, -1.38, 28.71], [-6.21, -4.16, 27.14], [-3.85, -2.34, 26.69], [-4.15, -0.08, 39.21], [-3.66, 2.74, 38.54], [-3.24, 0.71, 36.55], [-0.99, 2.66, 36.0], [-3.94, 2.5, 34.37], [-4.44, -0.34, 33.79], [-1.18, 2.47, 31.8], [-3.31, 0.68, 31.31], [-5.23, 1.45, 29.29], [-2.88, 3.36, 28.68], [-3.52, 0.46, 27.15], [-1.13, 2.08, 26.6]], "largest_force_eV_per_A": 0.053}, "notes_on_the_results": {"warnings": ["NbSb₂ has few states at its Fermi level, which its faces, strain or doping can therefore move, and it's calculated without spin–orbit coupling."]}, "run_times": ["structure search with the learned potential PET-MAD and D3 (186 atoms): 553 s on 16 vCPUs (AMD EPYC).", "r²SCAN+rVV10 potentials and edges of a bulk crystal in our DFT code (3 atoms): 4 s on 16 vCPUs (AMD EPYC).", "HSE06 band edges of a bulk crystal in our DFT code (3 atoms): 6 s on 16 vCPUs (AMD EPYC).", "r²SCAN+rVV10 relaxation of a slab in our DFT code, 7 runs (60 to 186 atoms): 52 to 2,865 s each on 16 vCPUs (AMD EPYC, Intel Xeon).", "r²SCAN+rVV10 single point of a slab in our DFT code, 3 runs (186 atoms): 274 to 367 s each on 60 vCPUs (AMD EPYC).", "r²SCAN+rVV10 single point of a slab in our DFT code, 4 runs (60 to 126 atoms): 56 to 69 s each on 16 vCPUs (AMD EPYC)."]}